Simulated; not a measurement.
{"formula": "HfPd3Au2", "space_group": "Cmmm", "property": "Bader charges", "method": {"name": "r²SCAN, with Bader's analysis of the density", "program": "our DFT code", "known_error": "In our tests on over 100 crystals, our DFT code's and VASP's mean charges of an element differed by 0.01 e in the median, and by about 0.3 e at most, in perchlorates, where our DFT code's match a calculation with all the electrons."}, "notes": ["Sites are numbered by element in the order of the structure's list, and are given only where an element's atoms differ by 0.05 e or more.", "A Bader charge is not an oxidation state: in a salt it's usually smaller, and in an alloy it also counts how the atoms share the space.", "Our own script averages the atoms' charges, and gives any maximum of the density on a bond between two like atoms of a non-metal or metalloid to those atoms.", "Electrons between the atoms, as in an electride, count as an atom's unless the density has a maximum there.", "The values leave out spin–orbit coupling."], "values": {"mean_charges_e": {"Hf": 1.91, "Pd": -0.33, "Au": -0.46}, "charges_of_unlike_sites_e": {"Pd1": -0.46, "Pd2": -0.27}, "mean_basin_volumes_Å3": {"Hf": 12.2, "Pd": 16.3, "Au": 18.6}}, "structure": {"cell": {"a": 4.065, "b": 12.343, "c": 3.922}, "sites": [["Hf", "2a", 0, 0, 0], ["Pd", "2c", 0.5, 0, 0.5], ["Pd", "4j", 0, 0.1627, 0.5], ["Au", "4i", 0, 0.3368, 0]], "relaxed_in": "r²SCAN", "starting_structure": "a guess, made by putting other elements into another crystal's structure, and relaxing or resizing it with learned potentials"}, "ground_state": {"method": "r²SCAN", "program": "our DFT code", "energy_above_hull_meV_per_atom": 0, "magnetic_order": "none"}, "run_times": {"this_property": ["Our DFT code, r²SCAN single point with Bader charges (6 atoms, 864 k-points): 29 s on 4 vCPUs (AMD EPYC)."]}}